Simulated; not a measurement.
{"formula": "Y2Ir4InSi3", "space_group": "P-4m2", "property": "Bader charges", "method": {"name": "r²SCAN, with Bader's analysis of the density", "program": "our DFT code", "known_error": "In our tests on over 100 crystals, our DFT code's and VASP's mean charges of an element differed by 0.01 e in the median, and by about 0.3 e at most, in perchlorates, where our DFT code's match a calculation with all the electrons."}, "notes": ["Sites are numbered by element in the order of the structure's list, and are given only where an element's atoms differ by 0.05 e or more.", "A Bader charge is not an oxidation state: in a salt it's usually smaller, and in an alloy it also counts how the atoms share the space.", "Our own script averages the atoms' charges, and gives any maximum of the density on a bond between two like atoms of a non-metal or metalloid to those atoms.", "Electrons between the atoms, as in an electride, count as an atom's unless the density has a maximum there.", "The values leave out spin–orbit coupling."], "structure": {"cell": {"a": 4.123, "c": 10.321}, "sites": [["Y", "2g", 0, 0.5, 0.2421], ["Ir", "1a", 0, 0, 0], ["Ir", "1b", 0.5, 0.5, 0], ["Ir", "2g", 0, 0.5, 0.6521], ["In", "1c", 0.5, 0.5, 0.5], ["Si", "1d", 0, 0, 0.5], ["Si", "2g", 0, 0.5, 0.8767]], "relaxed_in": "r²SCAN", "starting_structure": "a guess, made by putting other elements into a known structure and scaling its cell"}, "values": {"mean_charges_e": {"Y": 1.85, "Ir": -1.77, "In": 0.58, "Si": 0.93}, "charges_of_unlike_sites_e": {"Ir1": -1.53, "Ir2": -1.55, "Ir3": -1.99, "Si1": 0.25, "Si2": 1.28}, "mean_basin_volumes_Å3": {"Y": 14.6, "Ir": 23.9, "In": 15.9, "Si": 11.6}}, "ground_state": {"method": "r²SCAN", "program": "our DFT code", "energy_above_hull_meV_per_atom": 91, "magnetic_order": "none"}, "run_times": {"this_property": ["Our DFT code, r²SCAN single point with Bader charges (10 atoms, 486 k-points): 59 s on 4 vCPUs (AMD EPYC)."]}}